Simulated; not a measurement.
{"series": "On bare NiO(100), one Ni atom takes 2 Cl and then one py after another", "what_changes": "their number", "about": "These values are gathered from the members' own records, and the series may have further members that aren't given here. A pair of members is compared in the methods that have both. The methods disagree on it if two put it in opposite orders, each by more than any stated margin, and it's otherwise too close to tell if one is within that margin. Signs are counted likewise. A percentage is null where the mean size is within the margin. Agreement between methods doesn't show that they're right.", "quantities": [{"quantity": "the energy of the whole removal from this site, in eV", "methods_and_checks": ["A model of a step in thermal atomic layer etching. Materials and reagents are varied systematically, so this pair needn't be a known or workable etch. Each value is the energy of its equation's right side less the left, so a large positive one is a very unfavourable step. What isn't in square brackets is a gas. Each gas is the one written molecule, though some would condense or form dimers, as those of Al and Ga do strongly. Plane-wave PAW DFT, with no zero-point terms. Learned potentials proposed the structures, r²SCAN+rVV10 converged them, and any other method is a single point on those. RPBE has no dispersion term, so can put a state that dispersion binds, as it does a large adsorbed molecule, far too high. This sort of step hasn't been checked against measurements on surfaces. With two or more ligands on the atom, one search alone can miss a far lower form. "], "members": [{"member": "1", "note": "[surface] + 2 HCl + pyridine → [vacancy, 2 H] + NiCl₂(py). HSE06-D3(BJ) is less sure here.", "r²SCAN+rVV10": -0.79, "HSE06-D3(BJ)": -0.72, "rev-vdW-DF2": -1.01, "RPBE": -0.95, "ωB97M-V": -0.61}, {"member": "2", "note": "[surface] + 2 HCl + 2 pyridine → [vacancy, 2 H] + NiCl₂(py)₂. In r²SCAN+rVV10 another spin of NiCl₂(py)₂ lies within 0.3 eV, which the other methods didn't calculate and may prefer. HSE06-D3(BJ) is less sure here. Its own record lists a doubt.", "r²SCAN+rVV10": -2.04, "HSE06-D3(BJ)": -1.92, "rev-vdW-DF2": -2.02, "RPBE": -1.55, "ωB97M-V": -1.82}], "agreement": {"margin": 0.03, "all methods but RPBE": {"on_each_member's_sign": {"agree": 2, "disagree": 0}, "on_each_pair's_order": {"agree": 1, "disagree": 0}}, "all methods": {"on_each_member's_sign": {"agree": 2, "disagree": 0}, "on_each_pair's_order": {"agree": 1, "disagree": 0}}, "HSE06-D3(BJ) against r²SCAN+rVV10": {"on_each_member's_sign": {"agree": 2, "disagree": 0}, "on_each_pair's_order": {"agree": 1, "disagree": 0}, "mean_difference": 0.095, "mean_absolute_difference_as_percent_of_the_mean_size": 6.7, "mean_absolute_difference_in_changes_between_members_as_percent_of_their_mean_size": 4.0}, "rev-vdW-DF2 against r²SCAN+rVV10": {"on_each_member's_sign": {"agree": 2, "disagree": 0}, "on_each_pair's_order": {"agree": 1, "disagree": 0}, "mean_difference": -0.1, "mean_absolute_difference_as_percent_of_the_mean_size": 8.5, "mean_absolute_difference_in_changes_between_members_as_percent_of_their_mean_size": 19.2}, "ωB97M-V against r²SCAN+rVV10": {"on_each_member's_sign": {"agree": 2, "disagree": 0}, "on_each_pair's_order": {"agree": 1, "disagree": 0}, "mean_difference": 0.2, "mean_absolute_difference_as_percent_of_the_mean_size": 14.1, "mean_absolute_difference_in_changes_between_members_as_percent_of_their_mean_size": 3.2}, "RPBE against r²SCAN+rVV10": {"on_each_member's_sign": {"agree": 2, "disagree": 0}, "on_each_pair's_order": {"agree": 1, "disagree": 0}, "mean_difference": 0.165, "mean_absolute_difference_as_percent_of_the_mean_size": 23.0, "mean_absolute_difference_in_changes_between_members_as_percent_of_their_mean_size": 52.0}}}, {"quantity": "the energy of the whole removal from the bulk crystal, in eV", "methods_and_checks": ["A model of a step in thermal atomic layer etching. Materials and reagents are varied systematically, so this pair needn't be a known or workable etch. Each value is the energy of its equation's right side less the left, so a large positive one is a very unfavourable step. What isn't in square brackets is a gas. Each gas is the one written molecule, though some would condense or form dimers, as those of Al and Ga do strongly. Plane-wave PAW DFT, with no zero-point terms. Learned potentials proposed the structures, r²SCAN+rVV10 converged them, and any other method is a single point on those. RPBE has no dispersion term, so can put a state that dispersion binds, as it does a large adsorbed molecule, far too high. This sort of step hasn't been checked against measurements on surfaces. With two or more ligands on the atom, one search alone can miss a far lower form. "], "members": [{"member": "1", "note": "[Ni's share of the crystal] + 2 HCl + pyridine → NiCl₂(py) + H₂O.", "r²SCAN+rVV10": -0.37, "HSE06-D3(BJ)": -0.51, "rev-vdW-DF2": -0.69, "RPBE": -1.25, "ωB97M-V": -0.36}, {"member": "2", "note": "[Ni's share of the crystal] + 2 HCl + 2 pyridine → NiCl₂(py)₂ + H₂O. In r²SCAN+rVV10 another spin of NiCl₂(py)₂ lies within 0.3 eV, which the other methods didn't calculate and may prefer. Its own record lists a doubt.", "r²SCAN+rVV10": -1.62, "HSE06-D3(BJ)": -1.71, "rev-vdW-DF2": -1.69, "RPBE": -1.85, "ωB97M-V": -1.57}], "agreement": {"margin": 0.03, "all methods but RPBE": {"on_each_member's_sign": {"agree": 2, "disagree": 0}, "on_each_pair's_order": {"agree": 1, "disagree": 0}}, "all methods": {"on_each_member's_sign": {"agree": 2, "disagree": 0}, "on_each_pair's_order": {"agree": 1, "disagree": 0}}, "HSE06-D3(BJ) against r²SCAN+rVV10": {"on_each_member's_sign": {"agree": 2, "disagree": 0}, "on_each_pair's_order": {"agree": 1, "disagree": 0}, "mean_difference": -0.115, "mean_absolute_difference_as_percent_of_the_mean_size": 11.6, "mean_absolute_difference_in_changes_between_members_as_percent_of_their_mean_size": 4.0}, "rev-vdW-DF2 against r²SCAN+rVV10": {"on_each_member's_sign": {"agree": 2, "disagree": 0}, "on_each_pair's_order": {"agree": 1, "disagree": 0}, "mean_difference": -0.195, "mean_absolute_difference_as_percent_of_the_mean_size": 19.6, "mean_absolute_difference_in_changes_between_members_as_percent_of_their_mean_size": 20.0}, "ωB97M-V against r²SCAN+rVV10": {"on_each_member's_sign": {"agree": 2, "disagree": 0}, "on_each_pair's_order": {"agree": 1, "disagree": 0}, "mean_difference": 0.03, "mean_absolute_difference_as_percent_of_the_mean_size": 3.0, "mean_absolute_difference_in_changes_between_members_as_percent_of_their_mean_size": 3.2}, "RPBE against r²SCAN+rVV10": {"on_each_member's_sign": {"agree": 2, "disagree": 0}, "on_each_pair's_order": {"agree": 1, "disagree": 0}, "mean_difference": -0.555, "mean_absolute_difference_as_percent_of_the_mean_size": 55.8, "mean_absolute_difference_in_changes_between_members_as_percent_of_their_mean_size": 52.0}}}]}